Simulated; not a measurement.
{"formula": "CrSnSe3", "space_group": "R-3", "property": "magnetic ground state among collinear orders", "method": {"name": "r²SCAN+rVV10", "program": "dft", "known_error": "On insulators without a U in our tests, it told rightly whether a magnet has a net moment or is an antiferromagnet in 124 of 135, missed measured ordered moments by 0.4 μB on average, and gave an order to 9 of 22 that really have none. Its competing phases and elements may have used any of our builds. Put on one zero, their energies agreed within 0.13 meV per atom in nine of ten, but about one magnetic run in fifty ended in another state."}, "notes": ["The moments are spins alone, and a site's is that within a sphere whose radius is about 0.4 of its atom's shortest bond.", "The values with spin–orbit coupling rest on a further run, with no atom moved and the spins started along c. All the others leave it out.", "Without a U, the gap in r²SCAN+rVV10 of a compound with moments on an open d shell can be several times too narrow."], "caution": "Some of these results are doubtful; see the notes after them.", "values": {"magnetic_order": "ferromagnetic", "kind_of_order_is_decided_in_this_method": true, "net_moment_μB_per_formula_unit": 3.0, "magnetisation_T": 0.29, "site_moments_μB": {"Cr": 2.98, "Sn": 0.03, "Se": -0.09}, "with_spin_orbit": {"sizes_of_spin_moments_μB": {"Cr": 2.98}, "net_spin_moment_μB_per_formula_unit": 3.0}, "without_it_on_the_same_k_points": {"sizes_of_spin_moments_μB": {"Cr": 2.98}, "net_spin_moment_μB_per_formula_unit": 3.0}, "list_of_orders": [{"order": "parallel spins", "energy_meV_per_magnetic_atom": 0}, {"order": "spins opposed in none of the Cr–Cr pairs at 3.78 Å and half at 6.39 Å", "energy_meV_per_magnetic_atom": 3.4}, {"order": "spins opposed in none of the Cr–Cr pairs at 3.78 Å and all at 6.39 Å", "energy_meV_per_magnetic_atom": 6.9}, {"order": "spins opposed in 1/3 of the Cr–Cr pairs at 3.78 Å and none at 6.39 Å", "energy_meV_per_magnetic_atom": 22}, {"order": "spins opposed in all of the Cr–Cr pairs at 3.78 Å and all at 6.39 Å", "energy_meV_per_magnetic_atom": 55}]}, "structure": {"cell": {"a": 6.547, "c": 19.295}, "sites": [["Cr", "6c", 0, 0, 0.1656], ["Sn", "6c", 0, 0, 0.4301], ["Se", "18f", 0.0039, 0.3922, 0.4165]], "relaxed_in": "r²SCAN+rVV10", "starting_structure": "a guess, made by putting other elements into a structure that a learned potential had relaxed, and scaling its cell"}, "ground_state": {"method": "r²SCAN+rVV10", "program": "dft", "energy_above_hull_meV_per_atom": 108}, "notes_on_the_results": {"notes": ["By their coarse meshes of k-points, the list's energies can be several meV off.", "This is the lowest state found from 15 collinear starts. The list's distances and energies, per Cr, are from rougher runs with fewer k-points, on the structure relaxed from parallel spins. With the two compared states relaxed and with the full k-points, the best other state of short period (spins opposed in none of the pairs at 3.78 Å and all at 6.39 Å) lies 6.7 meV per Cr higher. An order that turns over less often, as with two layers up and two down, or unevenly, as with one spin in four, lies closer to parallel spins, at +3.4 meV per Cr with the full k-points, but isn't counted as the best other state. The gap depends on the magnetic order: on the k-points of the final runs in r²SCAN+rVV10, an order with opposed spins at +6.7 meV per Cr has a gap about 0.3 eV wider than the given order's. The list leaves out further states, from +24 up."]}}